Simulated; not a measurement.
{"material": "I4/mcm V₅Si₃(110) on I4₁/amd GdVO₄(100)", "family": "metals on semiconductors and insulators", "design": {"substrate": "GdVO4", "film": "V5Si3", "fit": 1}, "method": "One abrupt interface between two stoichiometric slabs in vacuum, at 0 K, with the film strained to the substrate. Indices are on the axes of each space group's standard setting. Each crystal was relaxed beforehand in r²SCAN+rVV10 in VASP. The learned potential PET-MAD ranked its faces and endings, and with D3 chose the arrangement, and but for magnetic metals and some other magnets set the film's thinning and inner displacements and each slab's far face, which DFT holds as they are. r²SCAN+rVV10 in our DFT code (PAW, 480 eV, dipole correction) relaxed up to 6 Å on each side of the interface, and the same atoms of each slab alone, for up to three pairs of endings. The values are those of the pair with the highest work of separation less the cost of its two cuts, which is the potential's less what the bare slabs gain in DFT. Band edges are those of the unstrained bulk crystals in HSE06, plus any spin–orbit shift from r²SCAN in VASP, lined up by the atoms' potentials in each slab's middle, and followed to the interface along any field there.", "check_against_measurements": {"summary": "The barriers were compared with published measurements on 249 pairs, whatever face was measured and with a pair's two barriers related by its measured gap, and were 0.45 eV off for electrons and 0.53 for holes (root mean square), with the largest misses on wide gaps. Their differences between two substrates under one metal beat predicting none, though for electrons only narrowly without the gaps of over 5 eV, but those between two metals on one substrate didn't: they were 0.44 eV off against 0.38, though 70% of those measured at 0.2 eV or more had the right sign. The works were compared with those of 62 pairs, mostly from liquid drops on ceramics or glass and then raised by 28% (the median by which the solid metals' calculated surface energies exceed their liquids' measured surface tensions), and were 0.76 J/m² too high on average, most of all on nitrides, SiC and diamond, and their differences were worse than predicting none (1.04 against 0.54 J/m²). The dipole is unchecked. Where two metals' barriers were calculated to differ by 0.65 eV or more, the measured difference was typically a third of that, so a ranking of metals is the calculation's, and may not hold in real contacts. The 25 electron barriers that were calculated at 0.6 eV or less, with 1.5 eV or more for holes, were 0.5 eV too low on average. About a fifth of the library was added after this comparison: most of its magnets, ordered alloys and semimetals, every crystal of over 24 atoms, and those with Pr, Nd or a noble gas. Eleven electron barriers with those metals, seven of them Cr's, were then 0.77 eV off, or 0.43 without Cr on BN, which was 2.2 eV too low. Three more were stopped unfinished.", "properties": {"electron barrier": {"bar": "missed, with an error in a change of substrate of 0.63 eV, against a bar of 0.40 and 1.31 for predicting no change", "least_change_taken_as_resolved": "0.65 eV"}, "hole barrier": {"bar": "missed, with an error in a change of substrate of 0.80 eV, against a bar of 0.40 and 1.71 for predicting no change", "least_change_taken_as_resolved": "0.8 eV"}}, "failed": {"a barrier's change between two metals on one substrate": "an error of 0.44 eV, against a bar of 0.40 and 0.38 for predicting no change", "work of separation": "an error in a change of 1.04 J/m², against a bar of 0.45 and 0.54 for predicting no change"}}, "known_limit": "Against measurements of liquid metals on crystals with a gap, this method's works of separation did worse than predicting no change. They are those of ideal, clean faces, and can be many times the measured ones, above all on diamond, SiC and nitrides. Where our DFT code holds a lanthanide's 4f shell in the core, it uses pslibrary's PAW files with an added f projector. That projector was set by agreement with VASP, so a repeat in VASP isn't wholly independent.", "warnings": ["The 4f electrons of Gd are held in the core, as for a trivalent atom, by pslibrary's PAW files with an added f projector that was set by agreement with VASP.", "Nothing tests how far the two crystals would react in time, or whether this interface could be grown. Other faces, endings or oxygen contents can give very different values."], "caution": "Some of these results are doubtful; see the notes after them.", "substrate": {"formula": "GdVO4", "space_group": "I4_1/amd", "lattice_lengths_A": [7.159, 7.159, 6.317], "face": "(100)", "cells_in_the_ending": 1, "outer_planes_before_relaxing": "O₂, Gd₂V₂O₄ at 1.3 Å, O₂ at 2.6 Å", "on_the_relaxed_bare_face": "each element's outermost atom lies at a depth of 0.0 Å for O, 1.2 Å for V and 1.3 Å for Gd", "hse06_gap_eV": 4.46, "r2scan_rvv10_gap_without_spin_orbit_coupling_eV": 3.31, "spin_orbit_coupling_included": true, "bare_ionisation_energy_eV": 8.59, "bare_electron_affinity_eV": 4.13}, "film": {"formula": "V5Si3", "space_group": "I4/mcm", "lattice_lengths_A": [9.34, 9.34, 4.69], "face": "(110)", "cells_in_the_ending": 1, "outer_planes_before_relaxing": "V₂Si, V₂ at 1.0 Å, V₂Si₂ at 2.3 Å", "on_the_relaxed_bare_face": "each element's outermost atom lies at a depth of 0.0 Å for Si and 0.1 Å for V", "note": "The lattice lengths are the unstrained crystal's, and the bare levels the strained film's.", "bare_work_function_eV": 4.16}, "fit": "3 cells of V₅Si₃(110) on 2 of GdVO₄(100), with [1-1-3] along [01-1], in 90.4 Å² and 240 atoms; the film is strained by +1.8% and −4.4% in the plane and +1.1% along its normal", "values": {"electron_barrier_eV": 0.41, "hole_barrier_eV": 4.05, "work_of_separation_J_per_m2": 1.92, "shortest_distance_across_A": 1.91, "interface_dipole_eV": -0.38}, "standard_errors": {"electron_barrier_eV": 0.2, "hole_barrier_eV": 0.2, "interface_dipole_eV": 0.2}, "definitions": {"electron_barrier_eV": "The substrate's conduction edge less the Fermi level.", "hole_barrier_eV": "The Fermi level less the substrate's valence edge.", "work_of_separation_J_per_m2": "The energy to part the interface into two relaxed slabs, with the film still strained.", "shortest_distance_across_A": "The shortest distance between an atom of the substrate and one of the film.", "interface_dipole_eV": "How far joining raises the film's levels against the substrate's, from where a common vacuum level puts them.", "standard_errors": "Rough allowances for tied endings, a field in a slab, charge in r²SCAN's bands or a semimetal's gap on the k-mesh. They aren't statistical, and leave out the method's own error."}, "search": ["the learned potential PET-MAD, with D3's dispersion, relaxed 30 placings of 3 pairs of endings, and has a work of separation of 2.21 J/m² for this one", "GdVO₄ ends, before relaxing and in one cell of its face, in O₂, Gd₂V₂O₄ at 1.3 Å, O₂ at 2.6 Å", "V₅Si₃ ends, before relaxing and in one cell of its face, in V₂Si, V₂ at 1.0 Å, V₂Si₂ at 2.3 Å", "the potential has no spin, and was given Y in place of Gd"], "other_endings": ["in the same DFT with V₅Si₃ ending in Si, V₂Si at 1.0 Å, V₂ at 2.0 Å (the cut goes through a plane of Si₂, and leaves it partly filled, with Si), which ranks 0.89 J/m² behind: electron barrier 0.44 eV, hole barrier 4.02 eV, dipole +0.31 eV and work of separation 1.14 J/m², with a bare work function of 4.88 eV for V₅Si₃ and Si–O nearest across (its joined cell's furthest atom, of O, moved 0.91 Å; less sure, for charge in r²SCAN's own bands)", "in the same DFT with V₅Si₃ ending in Si₂, V₂Si at 1.0 Å, V₂ at 2.0 Å, which ranks 1.21 J/m² behind: electron barrier 0.43 eV, hole barrier 4.03 eV, dipole +0.32 eV and work of separation 0.71 J/m², with a bare work function of 4.88 eV for V₅Si₃ and Si–O nearest across (its joined cell's furthest atom, of O, moved 0.82 Å; less sure, for charge in r²SCAN's own bands)"], "bonding": "shortest distance across 1.91 Å (V–O, the film's atom first); contacts within 1.17 times their covalent radii and 0.7 Å of both atoms' shortest: V–O 15.5 per nm² at 1.91–2.10 Å, V–V 2.2 per nm² at 2.65 Å, Si–Gd 4.4 per nm² at 2.93–3.32 Å", "structure": {"cell_A": [[6.317, 7.159, 0.0], [-6.317, 7.159, 0.0], [0.0, 0.0, 48.0]], "symbols": "O O Gd Gd V V O O O O O O O O Gd Gd V V O O O O O O O O Gd Gd V V O O O O O O O O Gd Gd V V O O O O O O O O Gd Gd V V O O O O O O O O Gd Gd V V O O O O O O O O Gd Gd V V O O O O O O O O Gd Gd V V O O O O O O O O Gd Gd V V O O O O O O O O Gd Gd V V O O O O O O O O Gd Gd V V O O O O O O O O Gd Gd V V O O O O O O Si Si V V Si V V V V Si Si V V Si V V Si Si V V Si V V V V Si Si V V Si V V Si Si V V Si V V V V Si Si V V Si V V Si Si V V Si V V V V Si Si V V Si V V Si Si V V Si V V V V Si Si V V Si V V Si Si V V Si V V V V Si Si V V Si V V", "substrate_atoms": 144, "positions_from_the_learned_potential_A": [[-1.16, 10.73, 7.12], [-0.42, 7.16, 7.13], [-4.79, 7.16, 8.44], [-3.11, 10.73, 8.44], [0.0, 3.58, 8.31], [-1.58, 7.16, 8.31], [1.14, 2.27, 8.26], [-2.72, 8.46, 8.26], [1.14, 4.88, 8.25], [3.6, 5.85, 8.25], [-0.5, 7.15, 9.68], [-1.07, 10.74, 9.68], [-4.26, 7.15, 10.61], [2.69, 3.58, 10.61], [-1.57, 10.74, 11.9], [6.31, 7.16, 11.9], [-3.15, 7.16, 11.91], [1.57, 3.58, 11.91], [4.25, 5.84, 11.93], [0.48, 4.89, 11.92], [-2.06, 8.47, 11.92], [0.49, 2.26, 11.92], [2.67, 3.58, 13.21], [2.07, 7.16, 13.21], [-1.09, 10.74, 14.16], [-0.49, 7.16, 14.16], [-4.74, 7.16, 15.48], [3.16, 3.58, 15.48], [0.0, 3.58, 15.48], [-1.58, 7.16, 15.48], [1.09, 2.26, 15.48], [-2.67, 8.47, 15.48], [1.09, 4.9, 15.48], [3.65, 5.84, 15.48], [-0.49, 7.16, 16.79], [-1.09, 10.74, 16.79], [-4.25, 7.16, 17.74], [2.67, 3.58, 17.74], [-1.58, 10.74, 19.05], [0.0, 0.0, 19.05], [-3.16, 7.16, 19.05], [1.58, 3.58, 19.05], [4.25, 5.84, 19.05], [0.49, 4.9, 19.05], [-2.07, 8.47, 19.05], [0.49, 2.26, 19.05], [2.67, 3.58, 20.37], [2.07, 7.16, 20.37], [-1.09, 10.74, 21.32], [-0.49, 7.16, 21.32], [-4.73, 7.16, 22.6], [3.15, 3.58, 22.58], [0.02, 3.6, 22.59], [-1.6, 7.18, 22.6], [1.1, 2.28, 22.68], [-2.71, 8.48, 22.59], [1.12, 4.91, 22.62], [3.62, 5.83, 22.63], [-0.46, 7.27, 23.89], [-1.12, 10.64, 23.89], [-4.21, 7.3, 25.02], [2.76, 3.81, 25.11], [-1.52, 10.88, 26.0], [-6.29, 7.19, 25.95], [-3.14, 7.14, 26.39], [1.54, 3.42, 26.29], [4.35, 5.98, 26.5], [0.4, 4.79, 26.5], [-2.18, 8.69, 26.54], [0.45, 2.25, 25.8], [2.16, 3.14, 28.04], [2.64, 7.65, 28.03], [-1.16, 3.58, 7.12], [5.9, 7.16, 7.13], [1.53, 7.16, 8.44], [-3.11, 3.58, 8.44], [0.0, 10.74, 8.31], [4.74, 7.16, 8.31], [1.14, 9.43, 8.26], [3.6, 8.46, 8.26], [1.14, 12.04, 8.25], [-2.71, 5.85, 8.25], [5.81, 7.15, 9.68], [-1.07, 3.58, 9.68], [2.05, 7.15, 10.61], [2.69, 10.74, 10.61], [-1.57, 3.58, 11.9], [-0.0, 7.16, 11.9], [3.17, 7.16, 11.91], [1.57, 10.74, 11.91], [-2.06, 5.84, 11.93], [0.48, 12.05, 11.92], [4.25, 8.47, 11.92], [0.49, 9.42, 11.92], [2.67, 10.74, 13.21], [-4.25, 7.16, 13.21], [-1.09, 3.58, 14.16], [5.83, 7.16, 14.16], [1.58, 7.16, 15.48], [-3.16, 3.58, 15.48], [0.0, 10.74, 15.48], [4.74, 7.16, 15.48], [1.09, 9.42, 15.48], [3.65, 8.47, 15.48], [1.09, 12.05, 15.48], [-2.67, 5.84, 15.48], [5.83, 7.16, 16.79], [-1.09, 3.58, 16.79], [2.07, 7.16, 17.74], [2.67, 10.74, 17.74], [-1.58, 3.58, 19.05], [0.0, 7.16, 19.05], [3.16, 7.16, 19.05], [1.58, 10.74, 19.05], [-2.07, 5.84, 19.05], [0.49, 12.05, 19.05], [4.25, 8.47, 19.05], [0.49, 9.42, 19.05], [2.67, 10.74, 20.37], [-4.25, 7.16, 20.37], [-1.09, 3.58, 21.32], [5.83, 7.16, 21.32], [1.59, 7.16, 22.58], [3.15, 10.74, 22.6], [0.02, 10.72, 22.6], [4.72, 7.14, 22.59], [1.12, 9.42, 22.6], [3.64, 8.46, 22.68], [1.11, 12.03, 22.65], [-2.69, 5.87, 22.65], [5.88, 7.04, 23.86], [-1.14, 3.7, 23.86], [1.98, 6.98, 25.1], [2.63, 10.6, 25.02], [-1.61, 3.58, 25.95], [-0.06, 7.05, 26.0], [3.2, 7.34, 26.28], [1.56, 10.79, 26.39], [-2.03, 5.9, 25.94], [0.46, 12.03, 25.93], [4.32, 8.51, 25.81], [0.58, 9.25, 26.54], [-3.47, 3.99, 27.62], [-4.43, 6.82, 27.63], [2.37, 3.04, 40.87], [-3.95, 7.81, 40.88], [0.48, 1.84, 39.8], [4.26, 9.0, 39.8], [-0.79, 4.23, 39.86], [-3.02, 4.23, 38.86], [1.44, 4.23, 38.86], [-0.79, 5.39, 37.55], [-0.79, 3.07, 37.55], [1.3, 1.84, 37.52], [3.44, 9.0, 37.53], [1.45, 4.23, 36.18], [-3.02, 4.23, 36.19], [-0.79, 4.23, 35.33], [4.28, 9.0, 35.24], [0.47, 1.84, 35.23], [-3.94, 7.81, 34.21], [2.37, 3.04, 34.2], [0.47, 4.24, 33.19], [-2.03, 4.23, 33.22], [-0.79, 1.84, 33.09], [3.29, 8.98, 32.22], [1.45, 1.88, 32.22], [-0.76, 3.02, 30.89], [-0.82, 5.45, 30.92], [1.31, 4.34, 30.88], [-2.92, 4.26, 30.98], [1.43, 1.99, 29.57], [3.32, 8.82, 29.56], [-0.78, 1.88, 28.63], [-2.04, 4.25, 28.84], [0.52, 4.41, 28.5], [-3.95, 5.42, 40.87], [2.37, 10.2, 40.88], [0.48, 11.39, 39.8], [-2.05, 11.39, 39.8], [5.53, 6.62, 39.86], [3.3, 6.62, 38.86], [-4.87, 6.62, 38.86], [5.53, 7.77, 37.55], [-0.79, 12.61, 37.55], [1.3, 11.39, 37.52], [3.44, 4.23, 37.53], [-4.86, 6.61, 36.18], [3.29, 6.62, 36.19], [5.53, 6.62, 35.33], [-2.04, 11.39, 35.24], [0.47, 11.39, 35.23], [2.38, 10.2, 34.21], [-3.94, 5.42, 34.2], [0.46, 13.78, 33.22], [4.28, 6.61, 33.19], [-0.8, 11.38, 33.11], [3.29, 4.19, 32.21], [1.42, 11.36, 32.24], [-0.74, 12.54, 30.91], [5.5, 7.82, 30.88], [-4.97, 6.63, 30.99], [3.44, 6.49, 30.87], [1.62, 11.22, 29.38], [3.28, 4.19, 29.45], [-0.7, 11.35, 28.77], [4.23, 6.36, 28.49], [0.45, 13.76, 28.85], [2.37, 7.81, 40.87], [2.37, 5.42, 40.88], [0.48, 6.61, 39.8], [-2.05, 6.62, 39.8], [-0.79, 9.0, 39.86], [-3.02, 9.0, 38.86], [1.44, 9.0, 38.86], [-0.79, 10.16, 37.55], [-0.79, 7.84, 37.55], [1.3, 6.61, 37.52], [-2.88, 6.62, 37.53], [1.45, 9.0, 36.18], [-3.02, 9.01, 36.19], [-0.79, 9.0, 35.33], [-2.04, 6.61, 35.24], [0.47, 6.62, 35.23], [2.38, 5.42, 34.21], [2.37, 7.81, 34.2], [0.47, 9.0, 33.18], [-2.04, 9.0, 33.18], [-0.77, 6.62, 33.11], [-2.99, 6.64, 32.24], [1.46, 6.65, 32.2], [-0.78, 7.79, 30.91], [-0.79, 10.2, 30.92], [1.31, 9.02, 30.85], [-2.88, 8.96, 30.86], [1.48, 6.65, 29.45], [-3.18, 6.74, 29.38], [-0.86, 6.63, 28.77], [-2.01, 8.93, 28.52], [0.4, 9.04, 28.51]], "relaxed_positions_A": [[-1.16, 10.73, 7.12], [-0.42, 7.16, 7.13], [-4.79, 7.16, 8.44], [-3.11, 10.73, 8.44], [0.0, 3.58, 8.31], [-1.58, 7.16, 8.31], [1.14, 2.27, 8.26], [-2.72, 8.46, 8.26], [1.14, 4.88, 8.25], [3.6, 5.85, 8.25], [-0.5, 7.15, 9.68], [-1.07, 10.74, 9.68], [-4.26, 7.15, 10.61], [2.69, 3.58, 10.61], [-1.57, 10.74, 11.9], [6.31, 7.16, 11.9], [-3.15, 7.16, 11.91], [1.57, 3.58, 11.91], [4.25, 5.84, 11.93], [0.48, 4.89, 11.92], [-2.06, 8.47, 11.92], [0.49, 2.26, 11.92], [2.67, 3.58, 13.21], [2.07, 7.16, 13.21], [-1.09, 10.74, 14.16], [-0.49, 7.16, 14.16], [-4.74, 7.16, 15.48], [3.16, 3.58, 15.48], [0.0, 3.58, 15.48], [-1.58, 7.16, 15.48], [1.09, 2.26, 15.48], [-2.67, 8.47, 15.48], [1.09, 4.9, 15.48], [3.65, 5.84, 15.48], [-0.49, 7.16, 16.79], [-1.09, 10.74, 16.79], [-4.25, 7.16, 17.74], [2.67, 3.58, 17.74], [-1.58, 10.74, 19.05], [0.0, 0.0, 19.05], [-3.16, 7.16, 19.05], [1.58, 3.58, 19.05], [4.25, 5.84, 19.05], [0.49, 4.9, 19.05], [-2.07, 8.47, 19.05], [0.49, 2.26, 19.05], [2.67, 3.58, 20.37], [2.07, 7.16, 20.37], [-1.09, 10.74, 21.32], [-0.49, 7.16, 21.32], [-4.72, 7.16, 22.68], [3.14, 3.58, 22.66], [0.01, 3.61, 22.6], [-1.59, 7.19, 22.61], [1.09, 2.28, 22.7], [-2.7, 8.48, 22.59], [1.11, 4.91, 22.61], [3.63, 5.84, 22.62], [-0.46, 7.28, 23.9], [-1.11, 10.62, 23.9], [-4.22, 7.33, 25.06], [2.75, 3.81, 25.09], [-1.53, 10.89, 26.06], [-6.27, 7.19, 26.03], [-3.13, 7.17, 26.44], [1.55, 3.44, 26.31], [4.31, 5.97, 26.55], [0.43, 4.82, 26.55], [-2.13, 8.69, 26.58], [0.45, 2.28, 25.82], [2.1, 3.13, 28.09], [2.64, 7.69, 28.09], [-1.16, 3.58, 7.12], [5.9, 7.16, 7.13], [1.53, 7.16, 8.44], [-3.11, 3.58, 8.44], [0.0, 10.74, 8.31], [4.74, 7.16, 8.31], [1.14, 9.43, 8.26], [3.6, 8.46, 8.26], [1.14, 12.04, 8.25], [-2.71, 5.85, 8.25], [5.81, 7.15, 9.68], [-1.07, 3.58, 9.68], [2.05, 7.15, 10.61], [2.69, 10.74, 10.61], [-1.57, 3.58, 11.9], [-0.0, 7.16, 11.9], [3.17, 7.16, 11.91], [1.57, 10.74, 11.91], [-2.06, 5.84, 11.93], [0.48, 12.05, 11.92], [4.25, 8.47, 11.92], [0.49, 9.42, 11.92], [2.67, 10.74, 13.21], [-4.25, 7.16, 13.21], [-1.09, 3.58, 14.16], [5.83, 7.16, 14.16], [1.58, 7.16, 15.48], [-3.16, 3.58, 15.48], [0.0, 10.74, 15.48], [4.74, 7.16, 15.48], [1.09, 9.42, 15.48], [3.65, 8.47, 15.48], [1.09, 12.05, 15.48], [-2.67, 5.84, 15.48], [5.83, 7.16, 16.79], [-1.09, 3.58, 16.79], [2.07, 7.16, 17.74], [2.67, 10.74, 17.74], [-1.58, 3.58, 19.05], [0.0, 7.16, 19.05], [3.16, 7.16, 19.05], [1.58, 10.74, 19.05], [-2.07, 5.84, 19.05], [0.49, 12.05, 19.05], [4.25, 8.47, 19.05], [0.49, 9.42, 19.05], [2.67, 10.74, 20.37], [-4.25, 7.16, 20.37], [-1.09, 3.58, 21.32], [5.83, 7.16, 21.32], [1.6, 7.17, 22.66], [3.14, 10.75, 22.68], [0.01, 10.72, 22.61], [4.73, 7.14, 22.61], [1.12, 9.42, 22.6], [3.65, 8.47, 22.69], [1.1, 12.04, 22.67], [-2.68, 5.87, 22.67], [5.85, 7.03, 23.89], [-1.11, 3.72, 23.89], [1.99, 6.98, 25.1], [2.64, 10.61, 25.06], [-1.63, 3.6, 26.03], [-0.05, 7.06, 26.06], [3.19, 7.35, 26.31], [1.55, 10.78, 26.44], [-2.03, 5.93, 25.94], [0.46, 12.01, 25.93], [4.29, 8.51, 25.81], [0.55, 9.27, 26.58], [-3.46, 3.97, 27.7], [-4.43, 6.83, 27.7], [2.37, 3.02, 40.95], [-3.95, 7.79, 40.96], [0.48, 1.82, 39.88], [4.26, 8.98, 39.88], [-0.79, 4.21, 39.94], [-3.02, 4.21, 38.94], [1.44, 4.21, 38.94], [-0.79, 5.37, 37.64], [-0.79, 3.05, 37.64], [1.3, 1.82, 37.61], [3.43, 8.99, 37.61], [1.45, 4.21, 36.26], [-3.03, 4.21, 36.27], [-0.79, 4.21, 35.41], [4.28, 8.98, 35.32], [0.47, 1.83, 35.31], [-3.94, 7.79, 34.29], [2.37, 3.02, 34.28], [0.47, 4.22, 33.26], [-2.02, 4.22, 33.28], [-0.79, 1.83, 33.16], [3.29, 8.94, 32.29], [1.45, 1.87, 32.29], [-0.75, 3.0, 30.95], [-0.82, 5.43, 31.0], [1.31, 4.31, 30.94], [-2.94, 4.18, 31.03], [1.44, 1.98, 29.61], [3.3, 8.83, 29.61], [-0.79, 1.81, 28.69], [-2.01, 4.28, 28.91], [0.53, 4.44, 28.54], [-3.95, 5.4, 40.95], [2.37, 10.18, 40.96], [0.48, 11.37, 39.88], [-2.06, 11.37, 39.88], [5.53, 6.6, 39.94], [3.3, 6.6, 38.94], [-4.88, 6.6, 38.94], [5.52, 7.76, 37.64], [-0.79, 12.6, 37.64], [1.3, 11.37, 37.61], [3.43, 4.21, 37.61], [-4.87, 6.59, 36.26], [3.29, 6.6, 36.27], [5.53, 6.6, 35.41], [-2.04, 11.37, 35.32], [0.47, 11.37, 35.31], [2.37, 10.18, 34.29], [-3.95, 5.41, 34.28], [0.45, 13.75, 33.28], [4.27, 6.59, 33.26], [-0.81, 11.37, 33.19], [3.29, 4.19, 32.28], [1.41, 11.36, 32.32], [-0.76, 12.54, 31.0], [5.49, 7.81, 30.95], [-4.95, 6.64, 31.03], [3.43, 6.5, 30.94], [1.62, 11.27, 29.33], [3.22, 4.22, 29.44], [-0.74, 11.34, 28.85], [4.21, 6.38, 28.55], [0.44, 13.69, 28.91], [2.37, 7.79, 40.95], [2.37, 5.4, 40.96], [0.48, 6.6, 39.88], [-2.06, 6.6, 39.88], [-0.79, 8.98, 39.94], [-3.02, 8.98, 38.94], [1.44, 8.98, 38.94], [-0.79, 10.14, 37.64], [-0.79, 7.82, 37.64], [1.3, 6.59, 37.61], [-2.88, 6.6, 37.61], [1.45, 8.98, 36.26], [-3.03, 8.99, 36.27], [-0.79, 8.98, 35.41], [-2.04, 6.6, 35.32], [0.47, 6.6, 35.31], [2.37, 5.41, 34.29], [2.37, 7.79, 34.28], [0.47, 8.98, 33.24], [-2.05, 8.99, 33.24], [-0.77, 6.6, 33.19], [-2.98, 6.61, 32.32], [1.45, 6.62, 32.28], [-0.78, 7.77, 31.0], [-0.8, 10.19, 31.0], [1.32, 9.05, 30.9], [-2.89, 8.92, 30.9], [1.52, 6.59, 29.44], [-3.2, 6.69, 29.34], [-0.83, 6.63, 28.85], [-1.94, 8.92, 28.58], [0.36, 9.05, 28.58]], "largest_force_eV_per_A": 0.073}, "notes_on_the_results": {"warnings": ["The Fermi level has reached r²SCAN's own conduction band, whose carriers hold it back, so the barriers are less sure. The edges are read just behind the relaxed atoms."]}, "run_times": ["structure search with the learned potential PET-MAD and D3 (240 atoms): 487 s on 16 vCPUs (Intel Xeon).", "r²SCAN+rVV10 potentials and edges of a bulk crystal in our DFT code (12 atoms): 6 s on 16 vCPUs (AMD EPYC).", "HSE06 band edges of a bulk crystal in our DFT code (12 atoms): 31 s on 16 vCPUs (AMD EPYC).", "r²SCAN+rVV10 relaxation of a slab in our DFT code, 6 runs (144 to 240 atoms): 686 to 10,198 s each on 16 vCPUs (AMD EPYC, Intel Xeon).", "r²SCAN+rVV10 single point of a slab in our DFT code, 3 runs (240 atoms): 3,426 to 5,415 s each on 60 vCPUs (AMD EPYC, Intel Xeon).", "r²SCAN+rVV10 single point of a slab in our DFT code (144 atoms): 660 s on 16 vCPUs (AMD EPYC).", "r²SCAN+rVV10 relaxation of a slab in our DFT code, 3 runs (96 atoms): 79 to 195 s each on 16 vCPUs (AMD EPYC, Intel Xeon).", "r²SCAN+rVV10 single point of a slab in our DFT code, 3 runs (96 atoms): 48 to 231 s each on 16 vCPUs (AMD EPYC, Intel Xeon)."]}